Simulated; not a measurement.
{"formula": "Tc2O3F2", "space_group": "P-1", "property": "magnetic ground state among collinear orders", "method": {"name": "r²SCAN", "program": "dft", "known_error": "On insulators without a U in our tests, it told rightly whether a magnet has a net moment or is an antiferromagnet in 124 of 135, missed measured ordered moments by 0.4 μB on average, and gave an order to 9 of 22 that really have none. Its competing phases and elements may have used any of our builds. Put on one zero, their energies agreed within 0.13 meV per atom in nine of ten, but about one magnetic run in fifty ended in another state."}, "notes": ["The moments are spins alone, and a site's is that within a sphere whose radius is about 0.4 of its atom's shortest bond. That holds only a third to three quarters of a 4d or 5d ion's spin.", "A label such as Tc1 counts that element's sites, in the structure's order."], "caution": "Some of these results are doubtful; see the notes after them.", "values": {"magnetic_order": "antiferromagnetic", "kind_of_order_is_decided_in_this_method": true, "net_moment_μB_per_formula_unit": 0.0, "site_moments_μB": {"Tc1": [1.02, -1.02], "Tc2": [1.3, -1.3], "O3": [0.07, -0.07]}, "list_of_orders": [{"order": "the ground state's order (spins opposed in all of the Tc1–Tc1 pairs at 2.58 Å, all of the Tc1–Tc2 pairs at 3.48 Å, none at 3.63 Å, all at 3.68 Å and all at 3.76 Å)", "energy_meV_per_magnetic_atom": -228}, {"order": "spins opposed in all of the Tc1–Tc1 pairs at 2.58 Å, all of the Tc1–Tc2 pairs at 3.48 Å, none at 3.63 Å, all at 3.68 Å and none at 3.76 Å", "energy_meV_per_magnetic_atom": -228}, {"order": "spins opposed in all of the Tc1–Tc1 pairs at 2.58 Å, all of the Tc1–Tc2 pairs at 3.48 Å, all at 3.63 Å, none at 3.68 Å and all at 3.76 Å", "energy_meV_per_magnetic_atom": -227}, {"order": "parallel spins (0.2 to 1.3 μB on Tc)", "energy_meV_per_magnetic_atom": 0}]}, "structure": {"cell": {"a": 4.903, "b": 5.47, "c": 6.702, "alpha": 103.04, "beta": 110.28, "gamma": 91.47}, "sites": [["Tc", "2i", 0.0804, 0.1764, 0.1799], ["Tc", "2i", 0.3925, 0.2896, 0.7944], ["O", "2i", 0.1672, -0.0172, 0.7225], ["O", "2i", 0.2359, 0.8565, 0.1102], ["O", "2i", 0.3721, 0.3633, 0.0866], ["F", "2i", 0.028, 0.4763, 0.7052], ["F", "2i", 0.3994, 0.2519, 0.4837]], "relaxed_in": "r²SCAN", "starting_structure": "a guess, made by putting other elements into another crystal's structure, and relaxing or resizing it with learned potentials"}, "ground_state": {"method": "r²SCAN", "program": "dft", "energy_above_hull_meV_per_atom": 19}, "notes_on_the_results": {"notes": ["By their coarse meshes of k-points, the list's energies can be several meV off.", "Spins are opposed in all of the Tc1–Tc1 pairs at 2.58 Å and in all of the Tc2–Tc2 pairs at 3.00 Å.", "This is the lowest state found from 48 collinear starts. The list's distances and energies, per Tc, are from rougher runs with fewer k-points, on one structure close to the final one. With the two compared states relaxed and with the full k-points, this state lies 126 meV per Tc below parallel spins. The list leaves out further states, from −217 up. In the list, the state at 0 is a metal.", "By our own fit to the orders' energies, the couplings compete. So a non-collinear order, which this search leaves out, may be lower.", "Without a U, the gap in r²SCAN of a compound with moments on an open d shell can be several times too narrow."]}}